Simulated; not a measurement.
{"material": "Ima2 Ca₂Ga₂O₅(010) on Pbcn CaNb₂O₆(010)", "family": "junctions of semiconductors and insulators", "design": {"substrate": "CaNb2O6", "film": "Ca2Ga2O5", "fit": 1}, "method": "One abrupt interface between two stoichiometric slabs in vacuum, at 0 K, with the film strained to the substrate. Indices are on the axes of each space group's standard setting. Each crystal was relaxed beforehand in r²SCAN+rVV10 in VASP. The learned potential PET-MAD ranked its faces and endings, and with D3 chose the arrangement, and but for magnetic metals and some other magnets set the film's thinning and inner displacements and each slab's far face, which DFT holds as they are. r²SCAN+rVV10 in our DFT code (PAW, 480 eV, dipole correction) relaxed up to 6 Å on each side of the interface, and the same atoms of each slab alone, for up to three pairs of endings. The values are those of the pair with the highest work of separation less the cost of its two cuts, which is the potential's less what the bare slabs gain in DFT. Band edges are those of the unstrained bulk crystals in HSE06, plus any spin–orbit shift from r²SCAN in VASP, lined up by the atoms' potentials in each slab's middle, and followed to the interface along any field there.", "check_against_measurements": {"summary": "The valence offsets were compared with published measurements on 103 pairs, whatever face was measured, and the conduction offsets on 40, many of them derived from measured gaps. They were 0.91 and 0.93 eV off (root mean square). Half of the valence offsets were within 0.38 eV, but 19 missed by over 1 eV, and the worst by 3.9 eV. Sorted afterwards, those with a face that is said to be made neutral by a partly filled plane, or with a warning of a field, did no better than predicting no change, and those with a gap of over 6 eV were about 1.2 eV off. The work and the dipole are unchecked. About a fifth of the library was added after this comparison: most of its magnets, ordered alloys and semimetals, every crystal of over 24 atoms, and those with Pr, Nd or a noble gas.", "properties": {"valence offset": {"bar": "missed, with a mean error in a change of 0.92 eV, against a bar of 0.35 and 1.76 for predicting no change", "least_change_taken_as_resolved": "0.95 eV"}, "conduction offset": {"bar": "missed, with a mean error in a change of 0.70 eV, against a bar of 0.35 and 1.42 for predicting no change", "least_change_taken_as_resolved": "0.95 eV"}}}, "known_limit": "Our DFT code often warns that a k-mesh, which is shifted off Γ, lacks the crystal's symmetry. For 107 bulk crystals with that warning, the HSE06 gaps were within 0.1 eV of VASP's. Its effect on the slabs is untested.", "warnings": ["Only those faces of CaNb₂O₆ that have small cells were tried, so it may have one of lower energy.", "Nothing tests how far the two crystals would react in time, or whether this interface could be grown. Other faces, endings or oxygen contents can give very different values."], "caution": "Some of these results are doubtful; see the notes after them.", "substrate": {"formula": "CaNb2O6", "space_group": "Pbcn", "lattice_lengths_A": [14.981, 5.737, 5.206], "face": "(010)", "cells_in_the_ending": 1, "outer_planes_before_relaxing": "O₄, Nb₂O₂ at 0.5 Å, Ca₂ at 1.0 Å, Nb₂O₂ at 1.5 Å", "on_the_relaxed_bare_face": "each element's outermost atom lies at a depth of 0.0 Å for O, 1.0 Å for Ca and 1.0 Å for Nb", "hse06_gap_eV": 5.28, "r2scan_rvv10_gap_without_spin_orbit_coupling_eV": 4.18, "spin_orbit_coupling_included": true, "bare_ionisation_energy_eV": 8.63, "bare_electron_affinity_eV": 3.35}, "film": {"formula": "Ca2Ga2O5", "space_group": "Ima2", "lattice_lengths_A": [14.574, 5.57, 5.346], "face": "(010)", "cells_in_the_ending": 1, "outer_planes_before_relaxing": "O₂, GaO₃ at 1.0 Å, Ca₄Ga₂ at 1.4 Å, GaO₃ at 1.9 Å (the cut goes through a plane of O₄, and leaves it partly filled, with O₂)", "on_the_relaxed_bare_face": "each element's outermost atom lies at a depth of 0.0 Å for O, 0.8 Å for Ca and 1.0 Å for Ga", "note": "The lattice lengths are the unstrained crystal's, and the bare levels the strained film's.", "hse06_gap_eV": 4.0, "r2scan_rvv10_gap_without_spin_orbit_coupling_eV": 2.94, "spin_orbit_coupling_included": true, "bare_ionisation_energy_eV": 7.18, "bare_electron_affinity_eV": 3.18}, "fit": "1 cell of Ca₂Ga₂O₅(010) on 1 of CaNb₂O₆(010), with [001] along [001], in 78.0 Å² and 252 atoms; the film is strained by +2.8% and −2.6% in the plane and −0.4% along its normal", "values": {"valence_offset_eV": 1.19, "conduction_offset_eV": -0.09, "work_of_separation_J_per_m2": 1.86, "shortest_distance_across_A": 1.91, "interface_dipole_eV": -0.26, "alignment": "between types I and II, as the two conduction edges are nearly level"}, "standard_errors": {}, "definitions": {"valence_offset_eV": "The film's valence edge less the substrate's.", "conduction_offset_eV": "The film's conduction edge less the substrate's.", "work_of_separation_J_per_m2": "The energy to part the interface into two relaxed slabs, with the film still strained.", "shortest_distance_across_A": "The shortest distance between an atom of the substrate and one of the film.", "interface_dipole_eV": "How far joining raises the film's levels against the substrate's, from where a common vacuum level puts them."}, "search": ["the learned potential PET-MAD, with D3's dispersion, relaxed 32 placings of 3 pairs of endings, and has a work of separation of 1.86 J/m² for this one", "CaNb₂O₆ ends, before relaxing and in one cell of its face, in O₄, Nb₂O₂ at 0.5 Å, Ca₂ at 1.0 Å, Nb₂O₂ at 1.5 Å", "Ca₂Ga₂O₅ ends, before relaxing and in one cell of its face, in O₂, GaO₃ at 1.0 Å, Ca₄Ga₂ at 1.4 Å, GaO₃ at 1.9 Å (the cut goes through a plane of O₄, and leaves it partly filled, with O₂)"], "other_endings": ["in the same DFT with Ca₂Ga₂O₅ ending in another arrangement of the same planes, which ranks 0.23 J/m² behind: valence offset +0.86 eV, conduction offset −0.42 eV, dipole −0.54 eV and work of separation 1.65 J/m², with a bare ionisation energy of 7.24 eV for Ca₂Ga₂O₅ and Ga–O nearest across (its joined cell's furthest atom, of O, moved 0.84 Å)", "in the same DFT with Ca₂Ga₂O₅ ending in O₂, GaO₃ at 0.9 Å, Ca₄Ga₂ at 1.4 Å, GaO₃ at 1.8 Å (the cut goes through a plane of O₄, and leaves it partly filled, with O₂), which ranks 0.37 J/m² behind: valence offset +1.10 eV, conduction offset −0.18 eV, dipole −0.36 eV and work of separation 1.49 J/m², with a bare ionisation energy of 7.17 eV for Ca₂Ga₂O₅ and Ga–O nearest across (its joined cell's furthest atom, of Nb, moved 1.04 Å)"], "bonding": "shortest distance across 1.91 Å (Ga–O, the film's atom first); contacts within 1.17 times their covalent radii and 0.7 Å of both atoms' shortest: Ga–O 2.6 per nm² at 1.91–2.11 Å, O–Nb 3.8 per nm² at 2.11–2.32 Å, Ca–O 7.7 per nm² at 2.28–2.62 Å, O–Ca 3.8 per nm² at 2.38–2.57 Å", "structure": {"cell_A": [[5.206, 0.0, 0.0], [0.0, 14.981, 0.0], [0.0, 0.0, 53.76]], "symbols": "O O O O O O Nb Nb Ca Ca Nb Nb O O O O O O O O O O O O Nb Nb Ca Ca Nb Nb O O O O O O O O O O O O Nb Nb Ca Ca Nb Nb O O O O O O O O O O O O Nb Nb Ca Ca Nb Nb O O O O O O O O O O O O Nb Nb Ca Ca Nb Nb O O O O O O O O O O O O Nb Nb Ca Ca Nb Nb O O O O O O O O O O O O Nb Nb Ca Ca Nb Nb O O O O O O O O O O O Ga Ca Ca Ga Ga Ca Ca Ga O O O O O O O O O O Ga Ca Ca Ga Ga Ca Ca Ga O O O O O O O O O O Ga Ca Ca Ga Ga Ca Ca Ga O O O O O O O O O O Ga Ca Ca Ga Ga Ca Ca Ga O O O O O O O O O O Ga Ca Ca Ga Ga Ca Ca Ga O O O O O O O O O O Ga Ca Ca Ga Ga Ca Ca Ga O O O O O O O O O O Ga Ca Ca Ga Ga Ca Ca Ga O O O O O", "substrate_atoms": 126, "positions_from_the_learned_potential_A": [[2.27, 13.39, 7.36], [0.32, 1.59, 7.36], [3.01, 8.97, 7.6], [4.8, 6.01, 7.61], [4.85, 11.35, 7.8], [2.95, 3.64, 7.8], [1.14, 12.49, 8.39], [1.45, 2.49, 8.39], [1.3, 7.49, 8.37], [3.9, 14.98, 8.56], [3.77, 10.05, 8.78], [4.03, 4.93, 8.79], [2.17, 11.18, 9.31], [0.43, 3.8, 9.31], [0.38, 13.77, 9.4], [2.22, 1.21, 9.4], [0.05, 9.01, 9.45], [2.56, 5.98, 9.45], [5.18, 6.03, 10.3], [2.63, 8.95, 10.3], [4.76, 1.37, 10.43], [3.04, 13.61, 10.42], [3.14, 3.83, 10.7], [4.67, 11.15, 10.7], [1.46, 5.07, 11.01], [1.15, 9.91, 11.0], [1.3, 14.98, 11.21], [3.9, 7.49, 11.52], [4.15, 2.49, 11.68], [3.66, 12.5, 11.68], [0.61, 3.67, 12.04], [2.0, 11.31, 12.03], [2.09, 6.21, 12.22], [0.51, 8.78, 12.22], [2.68, 1.48, 12.39], [5.13, 13.5, 12.39], [2.54, 13.5, 13.17], [0.06, 1.48, 13.17], [3.09, 8.82, 13.32], [4.72, 6.16, 13.32], [4.56, 11.34, 13.57], [3.25, 3.64, 13.57], [1.04, 12.51, 13.85], [1.56, 2.47, 13.85], [1.3, 7.49, 14.06], [3.9, 0.0, 14.36], [3.64, 9.96, 14.57], [4.16, 5.02, 14.57], [1.96, 11.13, 14.85], [0.65, 3.85, 14.85], [0.49, 13.65, 15.1], [2.11, 1.33, 15.1], [5.15, 8.97, 15.25], [2.66, 6.01, 15.25], [0.06, 6.01, 16.03], [2.54, 8.97, 16.03], [4.72, 1.33, 16.19], [3.09, 13.65, 16.19], [3.25, 3.85, 16.44], [4.56, 11.13, 16.44], [1.56, 5.02, 16.72], [1.04, 9.96, 16.72], [1.3, 0.0, 16.93], [3.9, 7.49, 17.23], [4.16, 2.47, 17.44], [3.64, 12.51, 17.44], [0.65, 3.64, 17.72], [1.96, 11.34, 17.72], [2.11, 6.16, 17.97], [0.49, 8.82, 17.97], [2.66, 1.48, 18.12], [5.15, 13.5, 18.12], [2.54, 13.5, 18.9], [0.06, 1.48, 18.9], [3.09, 8.82, 19.05], [4.72, 6.16, 19.05], [4.56, 11.34, 19.3], [3.25, 3.64, 19.3], [1.04, 12.51, 19.59], [1.56, 2.47, 19.59], [1.3, 7.49, 19.8], [3.9, 0.0, 20.09], [3.64, 9.96, 20.31], [4.16, 5.02, 20.31], [1.96, 11.13, 20.59], [0.65, 3.85, 20.59], [0.49, 13.65, 20.84], [2.11, 1.33, 20.84], [5.15, 8.97, 20.99], [2.66, 6.01, 20.99], [0.07, 6.02, 21.77], [2.53, 8.96, 21.79], [4.75, 1.33, 21.91], [3.09, 13.66, 21.89], [3.31, 3.88, 22.19], [4.53, 11.14, 22.17], [1.57, 5.03, 22.44], [1.02, 9.94, 22.45], [1.3, 14.96, 22.66], [3.88, 7.44, 22.97], [4.23, 2.48, 23.16], [3.6, 12.52, 23.15], [0.74, 3.59, 23.42], [1.91, 11.36, 23.43], [2.08, 6.15, 23.73], [0.41, 8.83, 23.71], [2.71, 1.49, 23.78], [5.05, 13.56, 23.91], [2.43, 13.57, 24.56], [0.1, 1.45, 24.65], [2.97, 8.69, 24.79], [4.7, 6.13, 24.78], [4.48, 11.38, 25.0], [3.39, 3.62, 25.12], [1.0, 12.53, 25.29], [1.65, 2.44, 25.22], [1.16, 7.45, 25.53], [3.92, 14.86, 25.85], [3.52, 9.96, 25.91], [4.37, 4.97, 26.12], [1.93, 11.16, 26.15], [0.83, 3.83, 26.19], [0.47, 13.48, 26.75], [2.24, 1.34, 26.52], [5.08, 9.2, 26.7], [3.1, 5.97, 27.18], [0.72, 13.48, 46.4], [2.8, 5.86, 46.36], [2.32, 2.21, 45.96], [4.31, 11.26, 45.69], [4.63, 8.01, 45.63], [4.01, 2.3, 45.45], [1.87, 11.78, 45.5], [1.71, 7.55, 45.43], [4.61, 13.11, 45.24], [4.19, 6.08, 45.22], [1.66, 0.2, 45.24], [1.71, 4.23, 45.24], [4.15, 9.62, 44.92], [4.72, 0.81, 44.82], [4.6, 3.94, 45.02], [2.27, 9.63, 44.64], [3.17, 6.25, 43.68], [3.06, 13.36, 44.23], [0.46, 13.05, 43.69], [0.54, 6.09, 44.04], [4.89, 9.7, 43.18], [1.97, 3.79, 42.91], [1.94, 0.51, 42.86], [1.56, 9.68, 42.9], [4.37, 4.34, 42.68], [4.39, 0.06, 42.71], [1.79, 5.93, 42.51], [1.83, 13.46, 42.52], [4.41, 7.58, 42.33], [4.36, 11.76, 42.31], [1.57, 2.17, 42.15], [1.85, 8.07, 42.1], [2.03, 11.29, 42.15], [4.91, 2.19, 41.85], [0.5, 13.61, 41.14], [0.5, 5.72, 41.15], [3.1, 5.72, 41.1], [3.1, 13.61, 41.1], [2.3, 2.17, 40.4], [4.56, 11.29, 40.11], [4.56, 8.04, 40.11], [4.18, 2.17, 40.11], [1.77, 11.79, 39.88], [1.77, 7.54, 39.88], [4.42, 13.41, 39.74], [4.42, 5.92, 39.74], [1.77, 0.05, 39.6], [1.77, 4.3, 39.6], [4.18, 9.66, 39.36], [4.56, 0.55, 39.37], [4.56, 3.8, 39.37], [2.3, 9.66, 39.08], [3.1, 6.12, 38.37], [3.1, 13.21, 38.37], [0.5, 13.22, 38.33], [0.5, 6.11, 38.33], [4.91, 9.66, 37.63], [1.95, 3.8, 37.34], [1.96, 0.55, 37.34], [1.57, 9.66, 37.34], [4.37, 4.3, 37.1], [4.37, 0.05, 37.1], [1.82, 5.92, 36.96], [1.81, 13.41, 36.96], [4.37, 7.54, 36.82], [4.37, 11.79, 36.82], [1.57, 2.17, 36.59], [1.96, 8.04, 36.59], [1.95, 11.29, 36.59], [4.91, 2.17, 36.3], [0.5, 13.61, 35.6], [0.5, 5.72, 35.6], [3.1, 5.72, 35.56], [3.1, 13.61, 35.56], [2.3, 2.17, 34.85], [4.56, 11.29, 34.56], [4.56, 8.04, 34.56], [4.18, 2.17, 34.57], [1.77, 11.79, 34.33], [1.77, 7.54, 34.33], [4.42, 13.41, 34.19], [4.42, 5.92, 34.19], [1.77, 0.05, 34.05], [1.77, 4.3, 34.05], [4.18, 9.66, 33.82], [4.56, 0.55, 33.82], [4.56, 3.8, 33.82], [2.3, 9.66, 33.53], [3.09, 6.08, 32.84], [3.05, 13.23, 32.91], [0.46, 13.22, 32.69], [0.51, 6.11, 32.81], [4.93, 9.69, 32.09], [1.97, 3.78, 31.84], [1.85, 0.57, 31.8], [1.6, 9.7, 31.77], [4.33, 4.26, 31.57], [4.43, 0.11, 31.61], [1.8, 5.82, 31.43], [1.85, 13.4, 31.38], [4.35, 7.54, 31.46], [4.42, 11.8, 31.2], [1.55, 2.19, 31.01], [1.98, 8.05, 31.07], [2.02, 11.3, 30.98], [4.89, 2.21, 30.68], [0.68, 13.56, 29.79], [0.5, 5.48, 30.11], [3.06, 5.75, 30.01], [3.29, 13.69, 30.23], [2.28, 2.21, 29.3], [4.79, 11.13, 29.03], [4.71, 7.89, 29.28], [4.13, 2.22, 28.94], [1.85, 11.69, 28.56], [1.84, 7.52, 28.84], [4.38, 13.68, 28.69], [4.45, 5.96, 28.79], [1.75, 0.11, 28.38], [1.75, 4.32, 28.33], [4.45, 9.47, 28.49], [4.62, 0.63, 28.19], [4.28, 3.88, 28.18], [2.71, 9.45, 27.78], [3.05, 13.4, 27.52], [0.48, 6.12, 27.37]], "relaxed_positions_A": [[2.27, 13.39, 7.36], [0.32, 1.59, 7.36], [3.01, 8.97, 7.6], [4.8, 6.01, 7.61], [4.85, 11.35, 7.8], [2.95, 3.64, 7.8], [1.14, 12.49, 8.39], [1.45, 2.49, 8.39], [1.3, 7.49, 8.37], [3.9, 14.98, 8.56], [3.77, 10.05, 8.78], [4.03, 4.93, 8.79], [2.17, 11.18, 9.31], [0.43, 3.8, 9.31], [0.38, 13.77, 9.4], [2.22, 1.21, 9.4], [0.05, 9.01, 9.45], [2.56, 5.98, 9.45], [5.18, 6.03, 10.3], [2.63, 8.95, 10.3], [4.76, 1.37, 10.43], [3.04, 13.61, 10.42], [3.14, 3.83, 10.7], [4.67, 11.15, 10.7], [1.46, 5.07, 11.01], [1.15, 9.91, 11.0], [1.3, 14.98, 11.21], [3.9, 7.49, 11.52], [4.15, 2.49, 11.68], [3.66, 12.5, 11.68], [0.61, 3.67, 12.04], [2.0, 11.31, 12.03], [2.09, 6.21, 12.22], [0.51, 8.78, 12.22], [2.68, 1.48, 12.39], [5.13, 13.5, 12.39], [2.54, 13.5, 13.17], [0.06, 1.48, 13.17], [3.09, 8.82, 13.32], [4.72, 6.16, 13.32], [4.56, 11.34, 13.57], [3.25, 3.64, 13.57], [1.04, 12.51, 13.85], [1.56, 2.47, 13.85], [1.3, 7.49, 14.06], [3.9, 0.0, 14.36], [3.64, 9.96, 14.57], [4.16, 5.02, 14.57], [1.96, 11.13, 14.85], [0.65, 3.85, 14.85], [0.49, 13.65, 15.1], [2.11, 1.33, 15.1], [5.15, 8.97, 15.25], [2.66, 6.01, 15.25], [0.06, 6.01, 16.03], [2.54, 8.97, 16.03], [4.72, 1.33, 16.19], [3.09, 13.65, 16.19], [3.25, 3.85, 16.44], [4.56, 11.13, 16.44], [1.56, 5.02, 16.72], [1.04, 9.96, 16.72], [1.3, 0.0, 16.93], [3.9, 7.49, 17.23], [4.16, 2.47, 17.44], [3.64, 12.51, 17.44], [0.65, 3.64, 17.72], [1.96, 11.34, 17.72], [2.11, 6.16, 17.97], [0.49, 8.82, 17.97], [2.66, 1.48, 18.12], [5.15, 13.5, 18.12], [2.54, 13.5, 18.9], [0.06, 1.48, 18.9], [3.09, 8.82, 19.05], [4.72, 6.16, 19.05], [4.56, 11.34, 19.3], [3.25, 3.64, 19.3], [1.04, 12.51, 19.59], [1.56, 2.47, 19.59], [1.3, 7.49, 19.8], [3.9, 0.0, 20.09], [3.64, 9.96, 20.31], [4.16, 5.02, 20.31], [1.96, 11.13, 20.59], [0.65, 3.85, 20.59], [0.49, 13.65, 20.84], [2.11, 1.33, 20.84], [5.15, 8.97, 20.99], [2.66, 6.01, 20.99], [0.07, 6.02, 21.77], [2.53, 8.97, 21.79], [4.75, 1.33, 21.9], [3.08, 13.65, 21.89], [3.3, 3.87, 22.19], [4.55, 11.14, 22.16], [1.58, 5.02, 22.45], [1.02, 9.95, 22.46], [1.3, 14.96, 22.68], [3.88, 7.44, 22.97], [4.23, 2.47, 23.17], [3.6, 12.52, 23.16], [0.73, 3.6, 23.43], [1.93, 11.35, 23.43], [2.09, 6.14, 23.74], [0.41, 8.84, 23.72], [2.7, 1.49, 23.78], [5.06, 13.56, 23.9], [2.44, 13.57, 24.56], [0.09, 1.45, 24.64], [2.97, 8.7, 24.79], [4.7, 6.13, 24.79], [4.5, 11.37, 25.0], [3.37, 3.62, 25.12], [1.0, 12.52, 25.3], [1.65, 2.45, 25.23], [1.17, 7.45, 25.54], [3.93, 14.87, 25.85], [3.52, 9.96, 25.91], [4.35, 4.98, 26.13], [1.94, 11.16, 26.16], [0.81, 3.82, 26.2], [0.47, 13.49, 26.75], [2.23, 1.34, 26.52], [5.08, 9.19, 26.7], [3.09, 5.98, 27.18], [0.71, 13.48, 46.41], [2.79, 5.86, 46.36], [2.31, 2.2, 45.97], [4.3, 11.26, 45.7], [4.62, 8.01, 45.64], [4.0, 2.29, 45.45], [1.87, 11.78, 45.51], [1.7, 7.54, 45.43], [4.6, 13.11, 45.25], [4.19, 6.08, 45.23], [1.66, 0.2, 45.25], [1.7, 4.23, 45.24], [4.15, 9.61, 44.92], [4.71, 0.81, 44.83], [4.59, 3.94, 45.03], [2.26, 9.62, 44.65], [3.16, 6.25, 43.69], [3.05, 13.36, 44.24], [0.45, 13.05, 43.7], [0.53, 6.09, 44.04], [4.88, 9.7, 43.19], [1.96, 3.79, 42.92], [1.94, 0.51, 42.87], [1.56, 9.68, 42.9], [4.36, 4.34, 42.69], [4.39, 0.06, 42.72], [1.78, 5.93, 42.52], [1.82, 13.46, 42.53], [4.41, 7.58, 42.33], [4.36, 11.76, 42.32], [1.57, 2.17, 42.15], [1.84, 8.07, 42.11], [2.02, 11.29, 42.16], [4.9, 2.19, 41.86], [0.49, 13.6, 41.15], [0.49, 5.72, 41.15], [3.09, 5.72, 41.11], [3.09, 13.6, 41.11], [2.29, 2.17, 40.41], [4.55, 11.29, 40.12], [4.56, 8.04, 40.12], [4.17, 2.17, 40.12], [1.76, 11.79, 39.89], [1.76, 7.54, 39.88], [4.41, 13.41, 39.74], [4.41, 5.92, 39.74], [1.76, 0.05, 39.6], [1.76, 4.3, 39.6], [4.17, 9.66, 39.37], [4.55, 0.55, 39.37], [4.55, 3.8, 39.37], [2.29, 9.66, 39.08], [3.1, 6.11, 38.38], [3.09, 13.21, 38.38], [0.49, 13.21, 38.34], [0.49, 6.11, 38.34], [4.9, 9.66, 37.63], [1.95, 3.8, 37.34], [1.95, 0.55, 37.34], [1.57, 9.66, 37.35], [4.36, 4.3, 37.11], [4.36, 0.05, 37.11], [1.81, 5.92, 36.97], [1.81, 13.41, 36.97], [4.36, 7.54, 36.83], [4.36, 11.79, 36.83], [1.57, 2.17, 36.6], [1.95, 8.04, 36.6], [1.95, 11.29, 36.6], [4.9, 2.17, 36.31], [0.49, 13.6, 35.61], [0.49, 5.72, 35.61], [3.09, 5.72, 35.56], [3.09, 13.6, 35.56], [2.29, 2.17, 34.86], [4.55, 11.29, 34.57], [4.56, 8.04, 34.57], [4.17, 2.17, 34.57], [1.76, 11.79, 34.34], [1.76, 7.54, 34.34], [4.41, 13.41, 34.2], [4.41, 5.92, 34.2], [1.76, 0.05, 34.06], [1.76, 4.3, 34.06], [4.17, 9.66, 33.82], [4.55, 0.55, 33.83], [4.55, 3.8, 33.83], [2.29, 9.66, 33.54], [3.08, 6.08, 32.84], [3.03, 13.23, 32.92], [0.44, 13.22, 32.67], [0.5, 6.11, 32.81], [4.92, 9.69, 32.1], [1.97, 3.77, 31.84], [1.84, 0.57, 31.79], [1.59, 9.7, 31.78], [4.33, 4.26, 31.59], [4.42, 0.12, 31.62], [1.79, 5.81, 31.44], [1.84, 13.4, 31.39], [4.34, 7.53, 31.46], [4.41, 11.8, 31.2], [1.54, 2.19, 31.01], [1.97, 8.06, 31.08], [2.01, 11.29, 30.99], [4.88, 2.22, 30.68], [0.69, 13.55, 29.77], [0.49, 5.48, 30.12], [3.05, 5.76, 30.01], [3.3, 13.68, 30.25], [2.27, 2.21, 29.3], [4.78, 11.12, 29.03], [4.7, 7.88, 29.28], [4.12, 2.23, 28.94], [1.85, 11.69, 28.59], [1.84, 7.52, 28.86], [4.38, 13.68, 28.7], [4.44, 5.96, 28.8], [1.74, 0.11, 28.38], [1.75, 4.33, 28.35], [4.44, 9.46, 28.49], [4.61, 0.63, 28.21], [4.26, 3.89, 28.18], [2.7, 9.43, 27.78], [3.05, 13.4, 27.52], [0.47, 6.12, 27.38]], "largest_force_eV_per_A": 0.013}, "notes_on_the_results": {"warnings": ["Ca₂Ga₂O₅'s bare levels, and so the dipole, are those of its partly filled plane, and may be far from a real surface's. So may the line-up, where the crystals hardly bond."]}, "run_times": ["structure search with the learned potential PET-MAD and D3 (252 atoms): 787 s on 16 vCPUs (AMD EPYC).", "r²SCAN+rVV10 potentials and edges of a bulk crystal in our DFT code, 2 runs (18 to 36 atoms): 12 s each on 16 vCPUs (AMD EPYC).", "HSE06 band edges of a bulk crystal in our DFT code, 2 runs (18 to 36 atoms): 12 to 21 s each on 60 vCPUs (AMD EPYC).", "r²SCAN+rVV10 relaxation of a slab in our DFT code, 7 runs (126 to 252 atoms): 279 to 2,405 s each on 16 vCPUs (Intel Xeon).", "r²SCAN+rVV10 single point of a slab in our DFT code, 7 runs (126 to 252 atoms): 97 to 916 s each on 16 vCPUs (Intel Xeon)."]}